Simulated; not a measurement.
{"formula": "CuGeIrS4", "space_group": "Imma", "property": "infrared spectrum", "method": {"name": "r²SCAN, from the harmonic vibrations at Γ and the Born charges", "program": "dft", "known_error": "In our tests of r²SCAN on 200 measured infrared and Raman lines of 41 crystals, half of the frequencies were within 1.6% and nine in ten within 7%, soft ones worst, but no intensity was compared with a measurement."}, "notes": ["By symmetry, the optical modes are 5Ag + 2B1g + 4B2g + 4B3g, seen in Raman spectra alone; 8B1u + 6B2u + 6B3u, seen in infrared spectra alone; and 4Au, seen in neither.", "Only a few kinds of bond are examined in naming a mode's motion, so it may also stretch others.", "The lines are at their harmonic, transverse frequencies. Stability away from Γ wasn't calculated. Intensities are areas, averaged over directions and for a mole of the formula as it's written. A relative one has the largest as 100, and is null where symmetry forbids the line. Brackets give the direction of the field that is absorbed. Only the main shares of the kinetic energy are given.", "The values leave out spin–orbit coupling.", "The remaining notes are on the crystal's structure and ground state.", "r²SCAN puts Cu's and Ag's filled d levels too high, so such a compound's gap is typically 0.6 to 1.1 eV too narrow, and can close."], "values": {"infrared_active_lines": 20, "strongest_line_cm-1": 255, "its_intensity_km_per_mol": 266, "total_intensity_km_per_mol": 1010, "highest_polar_longitudinal_frequency_cm-1": 401, "lines": [{"frequency_cm-1": 98, "symmetry": "Au", "relative_intensity": null, "raman_active": false, "kinetic_energy": "Ge 71%, Ir 19%"}, {"frequency_cm-1": 104, "symmetry": "B3u (∥ a)", "relative_intensity": 29, "raman_active": false, "kinetic_energy": "Ge 66%"}, {"frequency_cm-1": 112, "symmetry": "B2u (∥ b)", "relative_intensity": 2, "raman_active": false, "kinetic_energy": "Ir 67%, S 19%"}, {"frequency_cm-1": 115, "symmetry": "Ag", "relative_intensity": null, "raman_active": true, "kinetic_energy": "Cu 95%"}, {"frequency_cm-1": 115, "symmetry": "B2g", "relative_intensity": null, "raman_active": true, "kinetic_energy": "Cu 95%"}, {"frequency_cm-1": 116, "symmetry": "B3g", "relative_intensity": null, "raman_active": true, "kinetic_energy": "Cu 94%"}, {"frequency_cm-1": 117, "symmetry": "B1u (∥ c)", "relative_intensity": 0, "raman_active": false, "kinetic_energy": "Cu 72%"}, {"frequency_cm-1": 120, "symmetry": "B2u (∥ b)", "relative_intensity": 2, "raman_active": false, "kinetic_energy": "Cu 67%, Ir 25%"}, {"frequency_cm-1": 120, "symmetry": "B3u (∥ a)", "relative_intensity": 0, "raman_active": false, "kinetic_energy": "Cu 60%, Ge 19%"}, {"frequency_cm-1": 148, "symmetry": "Au", "relative_intensity": null, "raman_active": false, "kinetic_energy": "Ir 66%, Ge 26%"}, {"frequency_cm-1": 177, "symmetry": "B1u (∥ c)", "relative_intensity": 16, "raman_active": false, "kinetic_energy": "Ir 53%, Ge 42%"}, {"frequency_cm-1": 196, "symmetry": "B1u (∥ c)", "relative_intensity": 0, "raman_active": false, "kinetic_energy": "Ge 44%, Ir 34%"}, {"frequency_cm-1": 199, "symmetry": "B3u (∥ a)", "relative_intensity": 46, "raman_active": false, "kinetic_energy": "Ge 64%"}, {"frequency_cm-1": 200, "symmetry": "B2u (∥ b)", "relative_intensity": 17, "raman_active": false, "kinetic_energy": "Ge 46%, Ir 27%, Cu 15%"}, {"frequency_cm-1": 235, "symmetry": "B1g", "relative_intensity": null, "raman_active": true, "kinetic_energy": "S 100%"}, {"frequency_cm-1": 250, "symmetry": "B1u (∥ c)", "relative_intensity": 45, "raman_active": false, "kinetic_energy": "Ge 65%, Ir 33%"}, {"frequency_cm-1": 255, "symmetry": "B3u (∥ a)", "relative_intensity": 100, "raman_active": false, "kinetic_energy": "S 78%, Ge 18%"}, {"frequency_cm-1": 267, "symmetry": "B2g", "relative_intensity": null, "raman_active": true, "kinetic_energy": "S 98%"}, {"frequency_cm-1": 284, "symmetry": "B3g", "relative_intensity": null, "raman_active": true, "kinetic_energy": "S 96%", "motion": "stretches Cu–S"}, {"frequency_cm-1": 294, "symmetry": "Ag", "relative_intensity": null, "raman_active": true, "kinetic_energy": "S 97%"}, {"frequency_cm-1": 296, "symmetry": "Au", "relative_intensity": null, "raman_active": false, "kinetic_energy": "S 85%"}, {"frequency_cm-1": 300, "symmetry": "B2u (∥ b)", "relative_intensity": 28, "raman_active": false, "kinetic_energy": "S 74%, Ir 16%", "motion": "stretches Ir–S"}, {"frequency_cm-1": 305, "symmetry": "B1u (∥ c)", "relative_intensity": 12, "raman_active": false, "kinetic_energy": "S 79%", "motion": "stretches Ir–S"}, {"frequency_cm-1": 305, "symmetry": "B3u (∥ a)", "relative_intensity": 11, "raman_active": false, "kinetic_energy": "S 80%", "motion": "stretches Ir–S"}, {"frequency_cm-1": 313, "symmetry": "B2g", "relative_intensity": null, "raman_active": true, "kinetic_energy": "S 98%", "motion": "stretches Ir–S"}, {"frequency_cm-1": 317, "symmetry": "B1g", "relative_intensity": null, "raman_active": true, "kinetic_energy": "S 100%", "motion": "stretches Ir–S"}, {"frequency_cm-1": 318, "symmetry": "B3g", "relative_intensity": null, "raman_active": true, "kinetic_energy": "S 99%", "motion": "stretches Ir–S"}, {"frequency_cm-1": 331, "symmetry": "Au", "relative_intensity": null, "raman_active": false, "kinetic_energy": "S 97%", "motion": "stretches Ir–S"}, {"frequency_cm-1": 331, "symmetry": "Ag", "relative_intensity": null, "raman_active": true, "kinetic_energy": "S 99%", "motion": "stretches Ir–S"}, {"frequency_cm-1": 338, "symmetry": "B2u (∥ b)", "relative_intensity": 0, "raman_active": false, "kinetic_energy": "S 84%", "motion": "stretches Ir–S"}, {"frequency_cm-1": 339, "symmetry": "B1u (∥ c)", "relative_intensity": 5, "raman_active": false, "kinetic_energy": "S 92%"}, {"frequency_cm-1": 343, "symmetry": "B2g", "relative_intensity": null, "raman_active": true, "kinetic_energy": "S 99%", "motion": "stretches Cu–S"}, {"frequency_cm-1": 346, "symmetry": "B2u (∥ b)", "relative_intensity": 51, "raman_active": false, "kinetic_energy": "S 77%", "motion": "stretches Cu–S and Ir–S"}, {"frequency_cm-1": 351, "symmetry": "B1u (∥ c)", "relative_intensity": 6, "raman_active": false, "kinetic_energy": "S 83%", "motion": "stretches Cu–S and Ir–S"}, {"frequency_cm-1": 354, "symmetry": "Ag", "relative_intensity": null, "raman_active": true, "kinetic_energy": "S 100%"}, {"frequency_cm-1": 372, "symmetry": "B3u (∥ a)", "relative_intensity": 10, "raman_active": false, "kinetic_energy": "S 86%"}, {"frequency_cm-1": 393, "symmetry": "B3g", "relative_intensity": null, "raman_active": true, "kinetic_energy": "S 100%", "motion": "stretches Ir–S"}, {"frequency_cm-1": 401, "symmetry": "B1u (∥ c)", "relative_intensity": 0, "raman_active": false, "kinetic_energy": "S 95%", "motion": "stretches Cu–S"}, {"frequency_cm-1": 418, "symmetry": "Ag", "relative_intensity": null, "raman_active": true, "kinetic_energy": "S 100%", "motion": "stretches Ir–S and Cu–S"}]}, "structure": {"cell": {"a": 6.984, "b": 7.114, "c": 9.802}, "sites": [["Cu", "4e", 0, 0.25, 0.6214], ["Ge", "4c", 0.25, 0.25, 0.25], ["Ir", "4a", 0, 0, 0], ["S", "8h", 0, 0.0109, 0.2407], ["S", "8i", 0.2246, 0.25, 0.0076]], "relaxed_in": "r²SCAN", "starting_structure": "a guess, made by putting other elements into another crystal's structure, and relaxing or resizing it with learned potentials"}, "ground_state": {"method": "r²SCAN", "program": "dft", "energy_above_hull_meV_per_atom": 0, "magnetic_order": "none"}, "notes_on_the_results": {"notes": ["The Born charges, as means over directions and each element's atoms, are 0.29 for Cu, 3.76 for Ge, −0.69 for Ir and −0.84 for S. A line's dipole needn't follow from the mean Born charges, since their principal values run from 2.36 to 5.54 for Ge, from −1.61 to 0.31 for Ir and from −1.73 to −0.16 for S."]}, "run_times": {"this_property": ["r²SCAN DFPT Γ-point phonons, permittivity and Born charges with their ground state (14 atoms, 5×5×5 k-mesh, further k-points of its own for the field's response): 1.7 min on 16 vCPUs (AMD EPYC)."]}}